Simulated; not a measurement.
{"property": "nucleation of a metal on a surface: a small cluster, flat against heaped", "metal": "Pt", "atoms": 2, "substrate": "bare RuO₂(110)", "series": ["Pt clusters on bare RuO₂(110), by the number of atoms", "Clusters of 2 atoms on bare RuO₂(110), by the metal", "Clusters of 2 Pt atoms, by the substrate"], "slab": "The slab was cut from the bulk crystal, with 3 trilayers. The lowest is held at the bulk's places. Its cell has 108 atoms. This slab's lowest state is magnetic in r²SCAN+rVV10, and more weakly so in RPBE, which wasn't checked against a measurement.", "method": "Plane-wave PAW DFT, with a dipole correction, a 3×3 k-mesh and 0.15 eV of Gaussian smearing, from which the energies are extrapolated to none. PBEsol (cutoff 510 eV) chose the structures. r²SCAN+rVV10 (570 eV) and RPBE (510 eV) relaxed those again wherever they give a value, with no wider search. All are on r²SCAN+rVV10's lattice. In the DFT code each final energy had a search for lower electronic states with collinear spins, which doesn't try every magnetic order. There is no spin–orbit, zero-point or thermal term, and no vibrations were calculated. The free atom is in each method's lowest state, which needn't be the real atom's.", "search": "The learned potentials PET-MAD-S v1.6.0 and PET-OMat-S v1.0.0 (with D3) and a third one relaxed 350 random, grown and altered starts, and any that split or came within 4.3 Å of its periodic image was dropped. PBEsol at 450 eV on a 2×2 k-mesh shifted off Γ began to relax 15 of their low structures, and went on with 6, of which 2 had the full settings. A potential also chose some of the relaxations' steps, but every structure here ends on DFT's own forces (at most 0.06 eV/Å, or 0.08 in the other relaxed methods).", "definitions": "A cluster is heaped if an atom sits on top of others, or stands over 1.2 Å above one and clearly further from the slab, so an upright one counts. Any other is called flat, and can be tilted, puckered or even three-dimensional. Either may be a saddle. One under which a bond of the slab has parted counts apart, as reacted. Reactions, alloying and defects weren't searched for. But for their difference, the energies are of the lower of flat and heaped, and a positive binding is a gain.", "known_errors": "This method missed our own marks against measurements. In r²SCAN+rVV10, dimers' binding on metals had a median error of 47% (0.09 eV; always guessing the measured median gives 34%), too strong in 6 of 14, with the right sign in 10 of 11 changes over 0.1 eV. Lone atoms' binding, nearly all on metals, had a median error of 26% (0.53 eV; always guessing the measured median gives 15%), too strong in 21 of 26, with the right sign in 48 of 62 changes over 0.1 eV. Whether the flat cluster of six is the lower gave the observed wetting in 50 of 59 pairs, and wrongly said 'wets' in 9 and 'does not wet' in 0, while guessing that metals alone are wetted gets 50. No nitride, silica or passivated face was among these. A search of twice the effort from another seed, on 25 random pairs of this sort, ended over 0.1 eV lower for 8 of 129 structures and as much higher for 1 (by at most 1.2 eV, or 11% of that one's binding against free atoms). It found 6 forms that the first hadn't, and missed 3. With a denser mesh (and a metal one layer thicker) or a wider sheet, the binding per atom of 12 clusters of four against free atoms moved by at most 0.09 eV (2%). Heaped less flat moved by at most 0.11 eV (10% of its mean size), but for one case whose new search missed the lowest heap, by 2.0 eV.", "doubts": ["Some of these results are doubtful; see the notes after them."], "energies_eV": {"heaped less flat, for the whole cluster (positive if flat is lower)": {"PBEsol": 2.07, "r²SCAN+rVV10": 1.77, "RPBE": 1.5}, "binding per atom, against lone adatoms": {"PBEsol": 0.83, "r²SCAN+rVV10": 0.63, "RPBE": 0.62}, "binding of the last atom, against a lone adatom": {"PBEsol": 1.66, "r²SCAN+rVV10": 1.27, "RPBE": 1.23}, "energy per atom over the bulk metal": {"PBEsol": 1.91, "r²SCAN+rVV10": 2.01, "RPBE": 1.6}, "binding per atom, against free atoms": {"PBEsol": 4.51, "r²SCAN+rVV10": 4.1, "RPBE": 3.22}}, "agreement_on_the_sign": {"heaped less flat, for the whole cluster (positive if flat is lower)": "all 3 methods agree", "binding per atom, against lone adatoms": "all 3 methods agree"}, "changes_of_form": ["Of the heaped structures that PBEsol followed, 6 became flat. So the one that is given may be barely stable, or a saddle."], "structures_in_PBEsol": {"surface_cell_ang": [[11.25, 0.0], [-4.16, 10.45]], "flat": {"shape": "a line", "raised_atoms": 0, "distances_between_neighbours_ang": [2.41], "each_atom's_nearest_in_the_slab_ang": ["O 1.98", "O 1.98"], "heights_over_the_clean_slab's_highest_atom_but_H_ang": [1.08, 1.08], "largest_move_of_a_slab_atom_but_H_ang": 0.34, "bader_charge_e": 0.4, "atoms'_Hirshfeld_moments_muB": [0.0, 0.0], "moment_of_the_cell_muB": 3.7, "work_function_eV": 5.32, "binding_within_the_cluster_lifted_off_and_frozen_eV": 4.08, "binding_of_that_frozen_cluster_to_the_slab_eV": 4.94, "distance_to_its_periodic_image_ang": 9.5, "atoms_from_its_middle_ang": ["Pt 0.93 0.76 0.00", "Pt -0.93 -0.76 0.00"], "nearest_slab_atoms_ang": ["O 1.62 2.41 -0.86", "O -1.62 -2.41 -0.86", "Ru 0.00 0.00 -2.26", "O 2.00 0.10 -2.40", "O -2.00 -0.10 -2.40", "O -0.65 1.88 -2.28", "O 0.65 -1.88 -2.28", "Ru 3.03 1.73 -2.17", "Ru -3.03 -1.73 -2.17"]}, "heaped": {"shape": "a line", "raised_atoms": 1, "distances_between_neighbours_ang": [2.31], "each_atom's_nearest_in_the_slab_ang": ["O 4.36", "O 2.05"], "heights_over_the_clean_slab's_highest_atom_but_H_ang": [2.92, 0.71], "largest_move_of_a_slab_atom_but_H_ang": 0.15, "bader_charge_e": 0.06, "atoms'_Hirshfeld_moments_muB": [-0.7, -0.3], "moment_of_the_cell_muB": -0.4, "work_function_eV": 5.43, "binding_within_the_cluster_lifted_off_and_frozen_eV": 4.19, "binding_of_that_frozen_cluster_to_the_slab_eV": 2.75, "distance_to_its_periodic_image_ang": 11.1, "atoms_from_its_middle_ang": ["Pt -0.18 -0.28 1.10", "Pt 0.18 0.28 -1.10"], "nearest_slab_atoms_ang": ["O 0.46 0.70 -3.10", "Ru 1.02 -1.24 -3.06", "Ru -1.55 0.50 -3.06", "O -0.95 -1.38 -3.10", "O 2.82 1.42 -1.82", "O 0.25 3.16 -1.82", "Ru 1.57 2.34 -2.95"]}}, "lone_adatom": {"binding_against_the_free_atom_eV": {"PBEsol": 3.68, "r²SCAN+rVV10": 3.46, "RPBE": 2.61}, "in_PBEsol": {"each_atom's_nearest_in_the_slab_ang": ["O 1.92"], "heights_over_the_clean_slab's_highest_atom_but_H_ang": [1.06], "largest_move_of_a_slab_atom_but_H_ang": 0.33, "bader_charge_e": 0.17, "atoms'_Hirshfeld_moments_muB": [0.0], "moment_of_the_cell_muB": 5.0, "work_function_eV": 5.25}}, "free_atom's_unpaired_electrons": {"PBEsol": 2.0, "r²SCAN+rVV10": 2.0, "RPBE": 2.0}, "bulk_metal_cohesive_energy_eV": {"PBEsol": 6.41, "r²SCAN+rVV10": 6.11, "RPBE": 4.83}, "clean_slab_in_PBEsol": {"work_function_eV": 5.39}, "notes_on_the_results": {"doubts": ["Under the heaped cluster, the slab's own moment changed by -6 μB in PBEsol.", "The program questioned the state or energy of the free atom in PBEsol (fractionally_occupied_shell).", "The clean slab is magnetic in PBEsol, r²SCAN+rVV10 and RPBE, which may be an artefact, and the energies there include whatever of that magnetism the metal quenches."]}, "run_times": ["relaxations with a learned potential, and not DFT, 6 runs (109 to 110 atoms): 1 to 13 s each on one shared H100.", "search for a cluster's structures on the learned potential PET-MAD-S v1.6.0, 2 runs (109 to 110 atoms): 236 to 755 s each on 8 vCPUs (AMD EPYC).", "search for a cluster's structures on the learned potential PET-OMat-S v1.0.0, 2 runs (109 to 110 atoms): 286 to 303 s each on 8 vCPUs (AMD EPYC, Intel Xeon).", "PBEsol points of a first look at a cluster, in the DFT code, 7 runs (109 to 110 atoms): 139 to 833 s each on 16 vCPUs (AMD EPYC, Intel Xeon, Intel Xeon 6975P-C).", "PBEsol points of a first look at a cluster (first steps chosen on PET-MAD-S v1.6.0, corrected to them), in the DFT code, 4 runs (109 to 110 atoms): 169 to 947 s each on 16 vCPUs (AMD EPYC, Intel Xeon, Intel Xeon 6975P-C).", "PBEsol points of a first look at a cluster (first steps chosen on PET-OMat-S v1.0.0, corrected to them), in the DFT code, 13 runs (109 to 110 atoms): 176 to 1,586 s each on 16 vCPUs (AMD EPYC, AMD EPYC 9755, Intel Xeon, Intel Xeon 6975P-C, Intel Xeon Platinum 8259CL).", "PBEsol points that relax a cluster (first steps chosen on PET-MAD-S v1.6.0, corrected to them), in the DFT code (110 atoms): 1,406 s on 16 vCPUs (Intel Xeon).", "PBEsol points that relax a cluster (first steps chosen on PET-OMat-S v1.0.0, corrected to them), in the DFT code, 5 runs (109 to 110 atoms): 223 to 1,586 s each on 16 vCPUs (AMD EPYC, Intel Xeon).", "PBEsol points that relax a cluster, with the search for lower states (first steps chosen on PET-MAD-S v1.6.0, corrected to them), in the DFT code (110 atoms): 1,088 s on 32 vCPUs (Intel Xeon).", "PBEsol points that relax a cluster, with the search for lower states (first steps chosen on PET-OMat-S v1.0.0, corrected to them), in the DFT code (110 atoms): 2,111 s on 32 vCPUs (Intel Xeon).", "r²SCAN+rVV10 points that relax a cluster, with the search for lower states (first steps chosen on PET-MAD-S v1.6.0, corrected to them), in the DFT code (110 atoms): 1,756 s on 32 vCPUs (Intel Xeon).", "RPBE points that relax a cluster, with the search for lower states (first steps chosen on PET-MAD-S v1.6.0, corrected to them), in the DFT code (110 atoms): 2,296 s on 32 vCPUs (Intel Xeon).", "PBEsol single points of a cluster lifted off its slab, with the search for lower states, in the DFT code, 2 runs (2 atoms): 23 to 40 s each on 8 vCPUs (AMD EPYC 9755).", "r²SCAN+rVV10 points that relax a cluster, with the search for lower states (first steps chosen on PET-OMat-S v1.0.0, corrected to them), in the DFT code (110 atoms): 2,618 s on 32 vCPUs (AMD EPYC).", "RPBE points that relax a cluster, with the search for lower states (first steps chosen on PET-OMat-S v1.0.0, corrected to them), in the DFT code (110 atoms): 705 s on 32 vCPUs (AMD EPYC).", "r²SCAN+rVV10 relaxation of a clean slab (108 atoms): 725 s on 16 vCPUs (AMD EPYC).", "PBEsol relaxation of a clean slab, 2 runs (108 atoms): 105 to 591 s each on 16 vCPUs (AMD EPYC).", "test of whether clusters break a slab's bonds, on the learned potential PET-MAD-S v1.6.0 (112 atoms): 327 s on 4 vCPUs (AMD EPYC).", "test of whether clusters break a slab's bonds, on the learned potential PET-OMat-S v1.0.0 (112 atoms): 271 s on 4 vCPUs (Intel Xeon).", "drawing of a cluster's random starts, 14 runs (109 to 114 atoms): 2 to 5 s each on 4 vCPUs (AMD EPYC, Intel Xeon).", "PBEsol points that relax a cluster, in the DFT code (109 atoms): 179 s on 16 vCPUs (AMD EPYC).", "PBEsol points that relax a cluster, with the search for lower states, in the DFT code (109 atoms): 542 s on 32 vCPUs (Intel Xeon).", "r²SCAN+rVV10 points that relax a cluster, with the search for lower states, in the DFT code (109 atoms): 1,560 s on 32 vCPUs (Intel Xeon).", "RPBE relaxation of a clean slab, 2 runs (108 atoms): 111 to 871 s each on 16 vCPUs (AMD EPYC, Intel Xeon).", "RPBE points that relax a cluster, with the search for lower states, in the DFT code (109 atoms): 1,549 s on 32 vCPUs (AMD EPYC 9755).", "PBEsol single point of a clean slab, with the search for lower states, in the DFT code (108 atoms): 368 s on 16 vCPUs (AMD EPYC).", "PBEsol states of a free atom in the DFT code (1 atoms): 22 s on 8 vCPUs (AMD EPYC).", "PBEsol relaxation of a bulk metal in the DFT code (1 atoms): 7 s on 8 vCPUs (AMD EPYC).", "r²SCAN+rVV10 single point of a clean slab, with the search for lower states, in the DFT code (108 atoms): 645 s on 16 vCPUs (AMD EPYC).", "r²SCAN+rVV10 states of a free atom in the DFT code (1 atoms): 323 s on 8 vCPUs (AMD EPYC).", "r²SCAN+rVV10 relaxation of a bulk metal in the DFT code (1 atoms): 10 s on 8 vCPUs (AMD EPYC).", "RPBE single point of a clean slab, with the search for lower states, in the DFT code (108 atoms): 355 s on 16 vCPUs (AMD EPYC).", "RPBE states of a free atom in the DFT code (1 atoms): 31 s on 8 vCPUs (AMD EPYC).", "RPBE relaxation of a bulk metal in the DFT code (1 atoms): 9 s on 8 vCPUs (AMD EPYC)."]}